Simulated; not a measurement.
{"property": "segregation of a dopant, solute or vacancy to a planar fault", "host": "MoSi2", "host_structure": "C11b", "fault": "stacking fault on (1 1 0), with a shift of 1/4[1 -1 1]", "guest": "S on a site of Si", "series": ["Guests on sites of Si at the stacking fault on (1 1 0), with a shift of 1/4[1 -1 1] in C11b MoSi2"], "definition": "A segregation energy is that of the cell with the guest at a site, less that with it at the reference, 12.4 Å from the fault's middle. A negative one means that the fault binds the guest.", "method": "r²SCAN, with plane waves and PAW, in a fixed periodic cell of 132 sites, in which the faults lie 25 Å apart and the guest 9.0 Å from its images. The learned potential PET-MAD, which knows no charge, relaxed 15 starts, with the guest or its neighbours pushed off each site. r²SCAN relaxed every atom, from each ideal site, keeping each start's symmetry. The plane waves faded out smoothly about a cutoff of 450 eV, with Gaussian smearing of 0.2 eV, and energies are taken to zero width. It was relaxed on 3×3×1 k-points, and its energy is on 8×8×2. The DFT code's search for lower electronic states ran on each final structure, on the coarser mesh, and included magnetic ones. PBEsol and RPBE repeated the main sites as single points on r²SCAN's structures, at 300 and 300 eV. The structures were scaled by 0.998 for PBEsol and 1.010 for RPBE, which brings the pure host to that functional's own volume. There is no spin–orbit coupling, and no vibration or temperature. Neighbours are listed out to 3.14 Å, or to 1.22 times the nearest one's distance if that is more.", "known_errors": "These segregation energies haven't been checked against measurements. Wider or longer cells, or denser k-meshes, moved the energies of ten substitutional solutes in nonmagnetic elemental metals by 0.005 eV (5%) on average, and at most by 0.02. Larger cells weren't tried in compounds. A search with three times the starts and no symmetry changed one of 13 cases drawn at random, none of them an interstitial, by over 0.01 eV. That was Ni in TiN, by 0.06, which can leave its site in several directions. A metal's expansion is an estimate, corrected by the finer mesh's stress and a guessed stiffness, and can differ by 0.05 Å from its relaxed structure's.", "segregation_energy_on_the_site_nearest_the_fault's_middle_eV": {"r2SCAN": 0.436, "PBEsol": 0.422, "RPBE": 0.414}, "agreement": "The methods agree on the sign. They span 0.022, or 5% of their mean size.", "lowest_site_near_the_fault": {"height_ang": -3.36, "segregation_energy_eV": {"r2SCAN": 0.065, "PBEsol": 0.059, "RPBE": 0.045}}, "sites": [{"height_ang": -1.11, "segregation_energy_eV": {"r2SCAN": 0.436, "PBEsol": 0.422, "RPBE": 0.414}, "r2SCAN": {"without_the_guest": {"neighbours_ang": "1 Si at 2.566, 1 Mo at 2.573, 1 Si at 2.577, 2 Mo at 2.596, 1 Si at 2.603, 1 Mo at 2.606, 2 Si at 2.627, 1 Mo at 2.630", "bader_charge_e": -0.08}, "neighbours_ang": "1 Mo at 2.488, 1 Mo at 2.542, 1 Mo at 2.569, 1 Mo at 2.587, 1 Mo at 2.626, 2 Si at 2.662, 1 Si at 2.669, 1 Si at 2.679, 1 Si at 2.717", "move_off_the_site_ang": 0.05, "bader_charge_e": -0.9, "segregation_on_the_coarser_mesh_eV": 0.434}}, {"height_ang": -3.36, "segregation_energy_eV": {"r2SCAN": 0.065, "PBEsol": 0.059, "RPBE": 0.045}, "r2SCAN": {"without_the_guest": {"neighbours_ang": "1 Si at 2.572, 2 Mo at 2.595, 1 Mo at 2.601, 1 Si at 2.603, 1 Mo at 2.607, 1 Mo at 2.623, 1 Si at 2.624, 1 Si at 2.629, 1 Si at 2.635", "bader_charge_e": -0.08}, "neighbours_ang": "1 Mo at 2.515, 1 Mo at 2.551, 1 Mo at 2.556, 1 Mo at 2.562, 1 Si at 2.616, 1 Mo at 2.642, 2 Si at 2.707, 1 Si at 2.712, 1 Si at 2.725", "move_off_the_site_ang": 0.05, "bader_charge_e": -0.87, "segregation_on_the_coarser_mesh_eV": 0.066}}, {"height_ang": -5.62, "segregation_energy_eV": {"r2SCAN": 0.073}, "r2SCAN": {"without_the_guest": {"neighbours_ang": "1 Si at 2.570, 3 Mo at 2.602, 1 Mo at 2.612, 1 Mo at 2.624, 4 Si at 2.630", "bader_charge_e": -0.07}, "neighbours_ang": "1 Mo at 2.530, 1 Mo at 2.548, 1 Mo at 2.553, 1 Mo at 2.561, 1 Si at 2.612, 1 Mo at 2.646, 3 Si at 2.716, 1 Si at 2.723", "move_off_the_site_ang": 0.05, "bader_charge_e": -0.87, "segregation_on_the_coarser_mesh_eV": 0.077}}, {"height_ang": -10.15, "segregation_energy_eV": {"r2SCAN": 0.011}, "r2SCAN": {"without_the_guest": {"neighbours_ang": "1 Si at 2.575, 4 Mo at 2.605, 1 Mo at 2.622, 4 Si at 2.628", "bader_charge_e": -0.08}, "neighbours_ang": "1 Mo at 2.543, 3 Mo at 2.550, 1 Si at 2.619, 1 Mo at 2.643, 2 Si at 2.713, 2 Si at 2.719", "move_off_the_site_ang": 0.05, "bader_charge_e": -0.88, "segregation_on_the_coarser_mesh_eV": 0.01}}, {"height_ang": -12.41, "role": "the reference", "stands_at_eV": 0.0, "r2SCAN": {"without_the_guest": {"neighbours_ang": "1 Si at 2.575, 4 Mo at 2.605, 1 Mo at 2.622, 4 Si at 2.628", "bader_charge_e": -0.08}, "neighbours_ang": "2 Mo at 2.545, 2 Mo at 2.550, 1 Si at 2.619, 1 Mo at 2.643, 2 Si at 2.713, 2 Si at 2.720", "move_off_the_site_ang": 0.05, "bader_charge_e": -0.88}}], "relaxation_volume_at_the_reference_from_the_cell's_pressure_r2SCAN_ang3": 1.0, "clean_fault_r2SCAN": {"energy_mJ_per_m2": 323, "expansion_along_the_normal_ang": -0.08, "volume_for_each_site_ang3": 13.32}, "perfect_crystal_r2SCAN": {"space_group": "I4/mmm (139)", "unstrained_cell_to_which_the_indices_refer": {"a_ang": 3.202, "b_ang": 3.202, "c_ang": 7.818, "alpha": 90.0, "beta": 90.0, "gamma": 90.0}, "bulk_modulus_at_fixed_shape_and_sites_GPa": 222}, "structures_r2SCAN": {"about": "The atoms are those nearest the guest, in Å from it, with z along the fault's normal.", "cell_ang": [[9.035, 0.0, 0.0], [4.496, 7.837, 0.0], [-2.259, 0.0, 24.824]], "at_a_height_of_-1.11_ang": ["S 0.000 0.000 0.000", "Mo 0.003 1.253 2.149", "Mo -2.208 1.260 -0.026", "Mo 2.228 1.278 -0.027", "Mo 0.003 -2.587 -0.034", "Mo -1.122 -0.670 -2.278", "Si 2.297 -1.346 -0.034", "Si -0.022 2.663 -0.032", "Si -0.010 -1.375 2.288", "Si -2.315 -1.347 -0.048", "Si 1.158 0.652 -2.370", "Si -2.253 -0.044 2.208", "Si 2.287 -0.039 2.204", "Si -1.149 1.946 -2.307", "Si 1.128 -1.987 -2.295", "Si 2.241 2.591 2.188", "Si -2.285 2.592 2.184", "Mo 2.253 -2.634 2.180", "Mo -2.242 -2.644 2.187", "Mo 1.127 3.245 -2.268", "Si -3.366 0.636 -2.291", "Mo 3.391 -0.663 -2.263", "Si -1.105 -3.274 -2.292", "Si 0.012 3.885 2.200", "Si -4.499 -0.018 -0.040", "Si -2.259 3.891 -0.033", "Si 2.275 3.892 -0.034", "Si 3.372 1.938 -2.289", "Si -3.395 -1.982 -2.301", "Si -0.014 -0.030 -4.571"], "at_the_reference": ["S 0.000 0.000 0.000", "Mo -1.059 -0.614 2.231", "Mo -1.060 -0.614 -2.230", "Mo 0.059 -2.550 0.000", "Mo -2.182 1.320 0.000", "Si -2.266 -1.313 0.000", "Mo 2.287 1.324 0.000", "Si 0.046 2.713 0.000", "Si 2.376 -1.310 0.000", "Si 1.214 0.703 -2.330", "Si 1.214 0.703 2.330", "Si -1.097 1.999 2.280", "Si -1.097 1.999 -2.280", "Si 1.188 -1.946 2.280", "Si 1.188 -1.947 -2.280", "Si -1.055 -3.226 2.267", "Si -1.055 -3.226 -2.267", "Si -3.323 0.690 2.267", "Si -3.324 0.690 -2.267", "Mo 1.175 3.293 -2.260", "Mo 3.441 -0.620 -2.260", "Mo 1.176 3.293 2.260", "Mo 3.442 -0.620 2.260", "Si -3.342 -1.936 2.274", "Si -3.342 -1.936 -2.274", "Si -2.198 -3.915 0.000", "Si -4.490 0.042 0.000", "Si 0.037 0.021 -4.534", "Si 0.038 0.022 4.534", "Si 3.423 1.982 2.258"]}, "run_times": ["r²SCAN relaxation of the perfect crystal, in the DFT code (3 atoms): 56 s on 8 vCPUs (AMD EPYC).", "a search of a boundary's structures on the learned potential PET-MAD (33 atoms): 34 s on 16 vCPUs (Intel Xeon).", "r²SCAN relaxation of a fault, with single points of it and of the perfect crystal, in the DFT code (33 atoms): 749 s on 16 vCPUs (AMD EPYC).", "a search of a guest's sites and forms on the learned potential PET-MAD (132 atoms): 44 s on 16 vCPUs (AMD EPYC).", "r²SCAN runs of the wide cell without a guest, in the DFT code, 2 runs (132 atoms): 183 to 306 s each on 16 vCPUs (AMD EPYC).", "r²SCAN relaxation and single point of a guest at one site, in the DFT code, 5 runs (132 atoms): 1,048 to 2,071 s each on 16 vCPUs (Intel Xeon 6975P-C, Intel Xeon Platinum 8375C).", "PBEsol search for the perfect crystal's volume, in the DFT code (3 atoms): 12 s on 8 vCPUs (AMD EPYC).", "PBEsol single points on r²SCAN's structures, in the DFT code, 3 runs (132 atoms): 342 to 559 s each on 16 vCPUs (Intel Xeon, Intel Xeon 6975P-C, Intel Xeon Platinum 8488C).", "RPBE search for the perfect crystal's volume, in the DFT code (3 atoms): 15 s on 8 vCPUs (AMD EPYC).", "RPBE single points on r²SCAN's structures, in the DFT code, 3 runs (132 atoms): 281 to 594 s each on 16 vCPUs (AMD EPYC, Intel Xeon, Intel Xeon 6975P-C)."]}